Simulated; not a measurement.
{"formula": "K3CaIrO6", "space_group": "R-3c", "property": "orbital make-up of the electronic states", "method": {"name": "r²SCAN, with Löwdin's projections of the states", "program": "our DFT code", "known_error": "In our tests on 61 crystals, our DFT code and VASP agreed within 0.05 eV on a centre and 1 point on a share nine times in ten, but another choice of orbitals often changes a share by 10 to 60% of itself, and typically moves a centre by 0.1 eV, or by 0.3 for an early metal's d and 0.7 for a metal's p."}, "notes": ["Our DFT code projects the states on free atoms' orbitals, made orthogonal by Löwdin's method, and our own script averages over energy, so counts and shares are approximate.", "A shell's centre is the mean energy of the middle 80% of its filled states, over all its element's atoms, and its marks are the means around their 10% and 90% points. Its count includes its share of the bonds, so a formally empty shell has one too.", "What a shell has below the lowest energy that is counted, as in the 2s bands of N, O and F, is left out, so its count can be short.", "Energies are from the Fermi level, and states are counted down to −12 eV, or −17 for K 3p. A shell may have gaps between its marks, so its centre is a mean and needn't be a level. Weight in a distant band can pull a mark far out, and the centre too.", "Densities of states are of both spins, and are converged to about 5%, except beside narrow peaks and in dips. Those at the Fermi level are averaged over about 0.1 eV, so beside a steep edge they take in its tail.", "The empty d shell of K isn't projected on, though those of Ca, Sr and Ba are. So the other atoms' figures take in part of that weight, and can read up to about a fifth higher than they would beside one of those three.", "The rest of the states lies in shells that aren't named, such as most elements' outer s, or in no orbital, as between the atoms. Most metals' empty p shells aren't projected on, so their neighbours' counts and shares take in part of that weight.", "The empty d shell of Ca is projected on for the shares, and not for the counts.", "The d shell of Ca is wide enough to take in part of the neighbours' states, so its weight at the Fermi level can be too high.", "These states are calculated without spin–orbit coupling, which would split Ir 5d.", "The remaining notes are on the crystal's structure and ground state.", "Without a U, r²SCAN can turn an insulating oxide or halide with moments into a metal.", "The magnetic orders were compared without spin–orbit coupling, which is strong on Ir, and can change which is lowest.", "r²SCAN can give a metal moments that are too large, or that the real one lacks, and can choose the wrong order."], "caution": "The crystal's structure or ground state is in some doubt; see the notes after the results.", "structure": {"cell": {"a": 10.276, "c": 11.603}, "sites": [["K", "18e", 0.3595, 0, 0.25], ["Ca", "6a", 0, 0, 0.25], ["Ir", "6b", 0, 0, 0], ["O", "36f", 0.0159, 0.1559, 0.4008]], "relaxed_in": "r²SCAN", "starting_structure": "a guess, made by putting other elements into another crystal's structure, and relaxing or resizing it with learned potentials"}, "values": {"filled_shells": {"K 3p": {"electrons_per_atom": 6.0, "centre_eV": -12.28, "lower_mark_eV": -12.4, "upper_mark_eV": -12.2}, "Ir 5d": {"electrons_per_atom": 5.8, "centre_eV": -5.63, "lower_mark_eV": -6.3, "upper_mark_eV": -1.8}, "O 2p": {"electrons_per_atom": 5.0, "centre_eV": -2.33, "lower_mark_eV": -5.6, "upper_mark_eV": -0.8}}, "states_at_the_fermi_level_per_eV_per_atom": 0.64, "mean_states_per_eV_per_atom_in_ranges_from_the_fermi_level": {"−1.5 to 0 eV": 0.7, "−0.3 to 0 eV": 0.6, "0 to 0.3 eV": 0.3, "0 to 1.5 eV": 0.24}, "shares_at_the_fermi_level_percent": {"O 2p": 61, "Ir 5d": 34, "Ca 3d": 2, "the rest": 4}, "states_at_the_fermi_level_per_eV_per_atom_of_its_element": {"Ca 3d": 0.12, "Ir 5d": 2.38, "O 2p": 0.71}}, "ground_state": {"method": "r²SCAN", "program": "our DFT code", "energy_above_hull_meV_per_atom": 26, "magnetic_order": "ferromagnetic"}, "notes_on_the_results": {"notes": ["Within 1.5 eV of the Fermi level the density of states, per eV and atom and averaged over about 0.1 eV, is highest (1.58) at −1.30 eV. It stays above half of that from −2.12 to −0.93 eV, which reaches beyond those 1.5 eV. Within 1.5 eV of the Fermi level it is lowest (0.000) at the upper end of that range.", "The remaining notes are on the crystal's structure and ground state.", "The Ir ions lie on a symmetry axis and, by a rough count from the net moment, may have their d level partly filled. Uniform strains that split it led to no clearly lower state, but no run started from a Jahn–Teller distortion that alternates from ion to ion. So r²SCAN could have missed a gap that needs such a distortion, or an order of the orbitals or charges."]}, "run_times": {"this_property": ["Our DFT code, r²SCAN single point with density of states, 2 runs (22 atoms, 5×5×5 k-mesh, 10×10×10 k-mesh for the density of states, spin-polarised): 73 s to 1.8 min each on 16 vCPUs (Intel Xeon).", "Of these, the runs added for the analysis of the shells (methods run: r²SCAN) used 29 vCPU-minutes.", "Of these, the runs added for the analysis of the Fermi level (methods run: r²SCAN) used 19 vCPU-minutes.", "A calculation may also rest on runs that weren't added for it."]}}